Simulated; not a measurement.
{"title": "Ordered monolayers of R–SH (R = 11-aminoundecyl) on bare Co(0001)", "method": "Plane-wave PAW DFT in VASP 6.6.1, at 0 K with no vibrations. rev-vdW-DF2 relaxed the structures, and r²SCAN+rVV10, optB88-vdW and BEEF-vdW are single points on those. The three vdW-DFs use VASP's recommended PAW datasets at 500 eV, and r²SCAN+rVV10 harder ones at 600 eV. The single points have real-space projectors, a dipole correction and on a metal a finer mesh of k-points than the relaxations. Smearing is Gaussian, of 0.15 eV on a metal and otherwise 0.03, and energies are extrapolated to none. At each density, rigid molecules with extended chains were packed from random starts, the learned potential PET-MAD-S with D3 relaxed and varied the best of those, and DFT relaxed the lowest few. The free molecule is the lowest of up to four conformers, with its chain extended. The face is a ferromagnet, with collinear spins.", "known_errors": "This kind of calculation missed our marks against measured monolayers, each of which was compared at its measured density, or else at the one with the lowest energy per molecule. For 33 layers the change of work function was off by 0.5 to 0.6 eV (69 to 87%, by the functional), mostly too negative, which is about as poor as guessing one value. Only 8 of those were measured from a clean face, and there rev-vdW-DF2 was off by 0.4 eV (56%). The tilts of 22 were off by 23° (109%), mostly too large. The thicknesses of 13 were off by 18%, and the densities of 18 by 19%, both mostly too small. The energies are unchecked. A second, harder search of 55 random layers found a packing over 0.1 eV lower for 3 of them, by up to 0.3 eV (16%). It moved their changes of work function, which depend strongly on the packing, by about 0.14 eV (12%) on average, and by up to 1.6 eV. Finer k-points moved 16 layers' energies by at most 0.02 eV (0.3% on average). The layer is a perfect crystal with at most three molecules in its cell, on a flat face. So small a cell can space the heads unevenly, which overstates a layer's crowding. A real layer has disordered chains, domains and pinholes, and may rebuild the face, as thiolates do on Cu, Ag and Au by binding adatoms. The search started from the stated form of the head, with acidic protons free to move, so another form may be lower. No barrier to forming the layer, or to its falling apart, was calculated. The energies leave out the entropy that a gas loses on binding, and any solvent, so they don't by themselves say which density forms. ", "face": {"name": "bare Co(0001)", "made": "The slab was cut from the bulk crystal, with 4 atomic layers. The lowest 2 are held at the bulk's places. It keeps the lattice constants of r²SCAN+rVV10, and was relaxed again in each layer's own cell."}, "molecule": {"formula": "C₁₁H₂₅NS", "smiles": "SCCCCCCCCCCCN", "R": "11-aminoundecyl"}, "equation": "R–SH → RS* + ½ H₂", "notation": "* marks what is on the face, and a negative energy is downhill from the clean face and the gas. A tilt is from the face's normal, and the thickness runs from the clean face's highest atom to each molecule's highest, both other than H, and is averaged over the cell's molecules. The change of work function is that of the vacuum level over the face, against that under the slab. The change of moment is the whole cell's spin less the clean slab's, and is uncertain by about 0.2 μB, a third of a thiolate's.", "layers": [{"molecules_per_nm²": 5.44, "area_per_molecule_Å²": 18.4, "molecules_in_the_cell": 2, "k_points": "5×10, and 4×7 in r²SCAN+rVV10", "energy_of_the_equation_per_molecule_eV": {"rev-vdW-DF2": -2.65, "r²SCAN+rVV10": -2.71, "optB88-vdW": -3.0, "BEEF-vdW": -1.92}, "energy_per_area_in_rev-vdW-DF2_eV_per_nm²": -14.4, "change_of_work_function_eV": {"rev-vdW-DF2": -1.59, "r²SCAN+rVV10": -1.65, "optB88-vdW": -1.53, "BEEF-vdW": -1.39}, "change_of_moment_per_molecule_μB": {"rev-vdW-DF2": -0.4, "r²SCAN+rVV10": 0.1, "optB88-vdW": -0.4, "BEEF-vdW": -0.3}, "work_function_of_the_clean_slab_eV": {"rev-vdW-DF2": 5.23, "r²SCAN+rVV10": 5.12, "optB88-vdW": 5.24, "BEEF-vdW": 5.14}, "tilt_of_each_tail_degrees": [24, 19], "thickness_Å": 16.0, "gauche_bonds_within_the_cell's_tails": 0, "each_molecule's_bonds_to_the_face_Å": ["S–Co 2.22, S–Co 2.23, S–Co 2.77", "S–Co 2.22, S–Co 2.23, S–Co 2.41"], "packings_relaxed_with_the_potential": 80, "DFT's_other_packings_above_it_eV_per_molecule": [0.02, 0.07]}, {"molecules_per_nm²": 4.76, "area_per_molecule_Å²": 21.0, "molecules_in_the_cell": 1, "k_points": "10×10, and 7×7 in r²SCAN+rVV10", "energy_of_the_equation_per_molecule_eV": {"rev-vdW-DF2": -2.67, "r²SCAN+rVV10": -2.69, "optB88-vdW": -3.01, "BEEF-vdW": -1.89}, "energy_per_area_in_rev-vdW-DF2_eV_per_nm²": -12.7, "change_of_work_function_eV": {"rev-vdW-DF2": -1.85, "r²SCAN+rVV10": -1.91, "optB88-vdW": -1.79, "BEEF-vdW": -1.65}, "change_of_moment_per_molecule_μB": {"rev-vdW-DF2": -0.7, "r²SCAN+rVV10": 0.0, "optB88-vdW": -0.7, "BEEF-vdW": -0.5}, "work_function_of_the_clean_slab_eV": {"rev-vdW-DF2": 5.22, "r²SCAN+rVV10": 5.09, "optB88-vdW": 5.24, "BEEF-vdW": 5.13}, "tilt_of_each_tail_degrees": [37], "thickness_Å": 14.0, "gauche_bonds_within_the_cell's_tails": 0, "each_molecule's_bonds_to_the_face_Å": ["S–Co 2.19, S–Co 2.20, S–Co 2.41"], "packings_relaxed_with_the_potential": 57, "DFT's_other_packings_above_it_eV_per_molecule": [0.04, 0.06]}, {"molecules_per_nm²": 3.81, "area_per_molecule_Å²": 26.3, "molecules_in_the_cell": 1, "k_points": "7×10, and 5×7 in r²SCAN+rVV10", "energy_of_the_equation_per_molecule_eV": {"rev-vdW-DF2": -2.67, "r²SCAN+rVV10": -2.71, "optB88-vdW": -2.98, "BEEF-vdW": -1.97}, "energy_per_area_in_rev-vdW-DF2_eV_per_nm²": -10.2, "change_of_work_function_eV": {"rev-vdW-DF2": -2.06, "r²SCAN+rVV10": -2.15, "optB88-vdW": -2.02, "BEEF-vdW": -1.88}, "change_of_moment_per_molecule_μB": {"rev-vdW-DF2": -0.6, "r²SCAN+rVV10": 0.1, "optB88-vdW": -0.5, "BEEF-vdW": -0.5}, "work_function_of_the_clean_slab_eV": {"rev-vdW-DF2": 5.22, "r²SCAN+rVV10": 5.12, "optB88-vdW": 5.23, "BEEF-vdW": 5.14}, "tilt_of_each_tail_degrees": [49], "thickness_Å": 11.8, "gauche_bonds_within_the_cell's_tails": 0, "each_molecule's_bonds_to_the_face_Å": ["S–Co 2.20, S–Co 2.23, S–Co 2.28"], "packings_relaxed_with_the_potential": 58, "DFT's_other_packings_above_it_eV_per_molecule": [0.01, 0.01]}], "between_the_densities": {"molecules_per_nm²_with_the_lowest_energy_per_molecule": {"rev-vdW-DF2": 3.81, "r²SCAN+rVV10": 5.44, "optB88-vdW": 4.76, "BEEF-vdW": 3.81}, "one_density_is_within_0.05_eV_of_the_lowest_in_every_method": true, "energy_of_each_added_molecule_eV": {"from 3.81 to 4.76 per nm²": {"rev-vdW-DF2": -2.6, "r²SCAN+rVV10": -2.6, "optB88-vdW": -3.1, "BEEF-vdW": -1.6}, "from 4.76 to 5.44 per nm²": {"rev-vdW-DF2": -2.5, "r²SCAN+rVV10": -2.9, "optB88-vdW": -2.9, "BEEF-vdW": -2.1}}, "note": "An added molecule's energy is a small difference between two layers, which magnifies their errors several times."}, "structure_of_one_layer": {"molecules_per_nm²": 4.76, "cell_Å": [[2.463, 4.267, 0.0], [-4.927, 0.0, 0.0], [0.0, 0.0, 42.0]], "atoms_Å": ["Co -2.46 1.42 1.00 held", "Co -1.23 0.71 3.00 held", "Co -2.48 1.42 5.04", "Co -1.24 0.71 6.94", "Co 0.00 1.42 1.00 held", "Co -3.69 0.71 3.00 held", "Co -0.00 1.43 5.02", "Co -3.72 0.74 7.00", "Co -1.23 3.56 1.00 held", "Co 0.00 2.84 3.00 held", "Co -1.24 3.56 5.05", "Co 0.02 2.82 7.01", "Co 1.23 3.56 1.00 held", "Co -2.46 2.84 3.00 held", "Co 1.22 3.55 5.04", "Co -2.48 2.84 6.98", "S -1.04 3.67 8.73", "C -0.13 4.41 10.18", "C 0.75 3.39 10.87", "C 1.34 3.94 12.17", "C 2.31 2.97 12.85", "C 2.83 3.49 14.19", "C 3.80 2.53 14.87", "C 4.30 3.04 16.23", "C 5.25 2.07 16.92", "C 5.75 2.58 18.27", "C 6.68 1.59 18.98", "C 7.18 2.09 20.33", "N 7.97 1.04 21.00", "H -0.93 4.78 10.85", "H 0.44 5.27 9.80", "H 0.17 2.47 11.08", "H 1.56 3.09 10.17", "H 1.87 4.89 11.96", "H 0.52 4.19 12.86", "H 1.80 2.00 13.01", "H 3.15 2.76 12.17", "H 3.33 4.47 14.03", "H 1.98 3.70 14.86", "H 4.66 2.34 14.21", "H 3.30 1.55 15.01", "H 3.43 3.24 16.89", "H 4.80 4.02 16.09", "H 4.75 1.10 17.06", "H 6.12 1.87 16.26", "H 4.89 2.81 18.93", "H 6.28 3.54 18.13", "H 7.54 1.36 18.33", "H 6.15 0.63 19.14", "H 6.33 2.34 20.97", "H 7.75 3.03 20.17", "H 8.81 0.82 20.45", "H 8.30 1.37 21.91"]}, "run_times": ["rev-vdW-DF2 relaxation of a molecule in VASP, with the learned potential PET-MAD-S choosing the steps, 3 runs (38 atoms): 354 to 620 s each on 32 vCPUs (AMD EPYC, Intel Xeon).", "single points of a molecule in VASP, in rev-vdW-DF2, optB88-vdW, BEEF-vdW (38 atoms): 423 s on 32 vCPUs (AMD EPYC).", "single points of a molecule in VASP, in r²SCAN+rVV10 (38 atoms): 360 s on 32 vCPUs (AMD EPYC).", "rev-vdW-DF2 relaxation of a molecule in VASP, with the learned potential PET-MAD-S choosing the steps (2 atoms): 160 s on 8 vCPUs (AMD EPYC).", "single points of a molecule in VASP, in rev-vdW-DF2, optB88-vdW, BEEF-vdW (2 atoms): 206 s on 8 vCPUs (AMD EPYC).", "single points of a molecule in VASP, in r²SCAN+rVV10 (2 atoms): 183 s on 8 vCPUs (AMD EPYC).", "search over packings with the learned potential PET-MAD-S and D3 (102 atoms): 350 s on 32 vCPUs (Intel Xeon).", "rev-vdW-DF2 relaxation in VASP, with the learned potential PET-MAD-S choosing the steps, 9 runs (53 to 102 atoms): 3,493 to 22,250 s each on 32 vCPUs (AMD EPYC, Intel Xeon).", "rev-vdW-DF2 relaxation in VASP, with the learned potential PET-MAD-S choosing the steps, 7 runs (16 to 28 atoms): 1,781 to 7,945 s each on 16 vCPUs (AMD EPYC).", "single points in VASP, in rev-vdW-DF2, optB88-vdW, BEEF-vdW, with spin, 8 runs (16 to 102 atoms): 2,452 to 9,206 s each on 32 vCPUs (AMD EPYC).", "single points in VASP, in r²SCAN+rVV10, with spin, 6 runs (16 to 102 atoms): 5,412 to 18,182 s each on 32 vCPUs (AMD EPYC).", "search over packings with the learned potential PET-MAD-S and D3, 2 runs (53 to 57 atoms): 116 to 177 s each on 16 vCPUs (Intel Xeon)."]}